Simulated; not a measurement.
{"what": "One Cl atom of 5 eV hits bare Ru(0001), along the normal, as an ion from a plasma would", "aimed_at": "a point 0.1 Å from the highest Ru atom", "series": "Other records change one of the energy, the projectile, the angle, the aim and the surface.", "method": "Born–Oppenheimer dynamics on r²SCAN forces from plane-wave PAW DFT in VASP, at a cutoff of 400 eV, with the PAW files Ru_sv_GW and Cl_h, the Γ point, Gaussian smearing of 0.2 eV and no dipole correction. Our script moved the atoms by velocity Verlet, with a varying time step. The slab was relaxed in r²SCAN, to forces of 0.02 eV/Å, and starts at rest, with no thermal or zero-point motion. The Cl arrives as a neutral atom with 5 eV far from the surface, and stands for an ion that has been neutralised on its way in. It starts 1.0 Å beyond a bond's length, without spin, which the metal would soon quench, and at the speed that gives the total energy of the spin-polarised atom far away. The atoms at the slab's back are on weak springs, with friction and a mass of at least 16 daltons, so that they take up the shock as a deep solid would. Atoms over 5.3 Å to the side of the first contact have a weaker friction, which takes up what would have spread sideways, unless the projectile has touched them or they're off their sites. Spin-polarised states are tried as atoms come loose, but only for H and for those with two or more unpaired electrons when free, and not always for fast ones, which can be taken out from 1 Å beyond a bond's length. If a trial's state is lower, and the atom or group that gains the moment is loose, that gets the difference back as motion, having been pulled back by too high a state. Otherwise the difference is lost. Whatever comes clear of the slab is taken out of the cell, and its energy is corrected for the rest of its way by calculating it and the slab apart. The run ends 60 fs after the last atom had 1 eV or was on its way out, or at a limit of time or steps. It goes on for up to 510 fs after the hardest collision while a halogen, or a projectile heavier than He, is driven in and most of the energy is potential, since it may then rebound. If a bond has changed, an atom other than H is over 2 Å from its place, or the slab has gained or lost an atom, it's then relaxed with its back held, which is a sudden quench.", "surface": "The slab was cut from the bulk crystal, with 5 atomic layers. The lowest 2 are held at the bulk's places. For this impact it was repeated sideways, to 2.33 times the area. The cell is Ru₁₄₀, over 176 Å², and 8.4 Å thick. Here only 28 atoms count as its back, and the rest are free.", "known_errors": "This is one trajectory, and no yield or mean. The first collision changes smoothly with the aim and the energy, but what leaves and what damage stays can change wholly with a shift of a few tenths of an Å, as a real surface's vibrations would bring. The surface is undamaged, where one under a plasma is soon disordered. The electrons stay in their ground state, so an ion's neutralisation energy and any heating of the electrons are left out. The usual cells' sizes and frictions were tested with the learned potential NEP89 and a ZBL repulsion, on 780 impacts of Ar at 25 to 75 eV on 13 surfaces, against cells of about 800 to 1,500 atoms, which for the amorphous ones were wider but no deeper. The projectile's fate was the same in 97%, and the energy that it kept differed by a mean 0.4% of the impact's. Where either cell lost an atom off its top, both lost as many in about 70%. The counts of broken bonds differed by 28% of their mean. This sort of impact hasn't been checked against measurements.", "depths": "Depths count down from the host's top, which is the highest atom of its own elements in the slab at rest, outside any loose molecule, and are negative above that. Bonds are judged by distance.", "first_atoms_near_the_line_of_flight_in_r²SCAN": [{"atom": "Ru", "depth_Å": 0.0, "off_the_line_by_Å": 0.1, "bonded_to": "9 Ru", "its_shortest_bond_Å": 2.57, "Bader_charge_e": -0.06}, {"atom": "Ru", "depth_Å": 2.05, "off_the_line_by_Å": 1.48, "bonded_to": "12 Ru", "its_shortest_bond_Å": 2.57, "Bader_charge_e": 0.07}, {"atom": "Ru", "depth_Å": 2.05, "off_the_line_by_Å": 1.54, "bonded_to": "12 Ru", "its_shortest_bond_Å": 2.57, "Bader_charge_e": 0.07}, {"atom": "Ru", "depth_Å": 2.05, "off_the_line_by_Å": 1.65, "bonded_to": "12 Ru", "its_shortest_bond_Å": 2.57, "Bader_charge_e": 0.07}], "outcome_in_r²SCAN": "The Cl stays, and once relaxed lies 2.0 Å above the host's top, bonded to 3 Ru (2.49 to 2.52 Å). Nothing leaves within 409 fs. Once relaxed, the slab's remaining atoms are within 0.1 Å of their places, and no bond between them is broken or new.", "the_trajectory_in_r²SCAN": {"fs": 409, "steps": 123, "the_projectile's_greatest_depth_Å": -1.61, "its_closest_approaches_Å": {"Ru": 1.66}, "greatest_kinetic_energy_of_one_of_the_slab's_atoms_eV": {"Ru": {"in_the_trajectory": 4.75, "from_a_head-on_collision_of_two_free_atoms": 3.84}}, "where_the_energy_is_at_the_end_eV": {"the_motion_of_all_that_left": 0.0, "the_motion_of_all_that_stayed": 3.24, "potential_energy": -0.49, "taken_up_by_friction": 2.27, "lost_by_the_total's_error": -0.02}, "some_steps": {"columns": ["fs", "the projectile's depth, Å", "its kinetic energy, eV", "its nearest atom, Å", "the slab's kinetic energy, eV", "the potential energy, eV"], "rows": [[1.3, -3.42, 6.75, "Ru 3.42", 0.0, -1.75], [11.4, -2.79, 7.82, "Ru 2.78", 0.01, -2.84], [20.8, -2.16, 8.16, "Ru 2.14", 0.02, -3.22], [32.2, -1.62, 0.2, "Ru 1.66", 1.67, 3.17], [38.4, -1.7, 1.56, "Ru 1.89", 4.55, -1.2], [55.9, -2.33, 2.31, "Ru 2.98", 2.01, 0.71], [75.5, -2.93, 1.44, "Ru 3.63", 2.76, 0.81], [101.3, -3.51, 0.74, "Ru 3.92", 1.94, 2.34], [181.7, -4.22, 0.1, "Ru 4.05", 2.7, 1.98], [262.1, -3.58, 0.71, "Ru 3.58", 2.67, 0.86], [334.1, -1.96, 0.84, "Ru 2.17", 3.48, -0.77], [392.2, -2.41, 0.81, "Ru 2.47", 3.28, -1.18]]}}, "the_hardest_collision": {"about": "The step with the greatest force on the projectile, before anything had left. Its potential energy counts from the slab at rest and the projectile far away, and is a single point in each method on r²SCAN's structures. ", "fs": 32.2, "depth_Å": -1.62, "nearest_atom": "Ru", "distance_Å": 1.66, "r²SCAN_force_eV_per_Å": 31.8, "the_projectile's_kinetic_energy_eV": 0.2, "potential_energy_eV": {"r²SCAN": 3.16, "r²SCAN+rVV10": 2.95, "PBEsol": 2.59, "RPBE": 3.85}, "the_methods'_spread": "1.26 eV, which is 25% of the impact's energy"}, "afterwards": {"about": "The slab was relaxed in r²SCAN to forces of 0.07 eV/Å, which can leave a few tenths of an eV of strain. The lasting energy is that of this slab over the untouched slab's and the free projectile's. The other methods' are single points on r²SCAN's structures. One k-point couples the damage to its periodic images, so each method's value includes +0.04 eV, by which a shifted 2×2 mesh changes r²SCAN's on the same structures.", "lasting_energy_eV (negative is downhill)": {"r²SCAN": -3.89, "r²SCAN+rVV10": -4.09, "PBEsol": -4.18, "RPBE": -3.33}, "methods_on_its_sign": "they agree", "the_projectile's_place": "1.47 -0.06 1.97"}, "starting_structure": {"about": "36 atoms at and beneath the first contact, relaxed in r²SCAN. All places are in Cartesian Å, with x and y from the aim, and z from the host's top. The line of flight crosses x = y = 0 at z = 0.00.", "cell": [[9.343, -10.788, 0.0], [14.014, 2.697, 0.0], [0.0, 0.0, 22.4]], "atoms": ["Ru -0.09 -0.03 0.00", "Ru 2.24 1.31 0.00", "Ru 2.24 -1.38 0.00", "Ru -0.09 2.66 0.00", "Ru -0.09 -2.73 0.00", "Ru -2.43 1.31 0.00", "Ru -2.43 -1.38 0.00", "Ru 4.58 -0.03 0.00", "Ru 2.24 4.01 0.00", "Ru 2.24 -4.08 0.00", "Ru -2.43 4.01 0.00", "Ru -2.43 -4.08 0.00", "Ru -4.77 -0.03 0.00", "Ru 4.58 2.66 0.00", "Ru 4.58 -2.73 0.00", "Ru -0.09 5.36 0.00", "Ru -0.09 -5.43 0.00", "Ru 0.68 1.31 -2.05", "Ru 0.68 -1.38 -2.05", "Ru -1.65 -0.03 -2.05", "Ru 3.02 -0.03 -2.05", "Ru -1.65 2.66 -2.05", "Ru -1.65 -2.73 -2.05", "Ru 3.02 2.66 -2.05", "Ru 0.68 4.01 -2.05", "Ru 3.02 -2.73 -2.05", "Ru 0.68 -4.08 -2.05", "Ru -3.99 1.31 -2.05", "Ru -3.99 -1.38 -2.05", "Ru -0.09 -0.03 -4.20", "Ru 2.24 1.31 -4.20", "Ru 2.24 -1.38 -4.20", "Ru -0.09 2.66 -4.20", "Ru -0.09 -2.73 -4.20", "Ru -2.43 1.31 -4.20", "Ru -2.43 -1.38 -4.20"]}, "run_times": ["a relaxation in VASP, with no result: 5,925 s on 32 vCPUs (AMD EPYC).", "r²SCAN relaxation in VASP (140 atoms): 9,055 s on 32 vCPUs (Intel Xeon).", "single points of a free atom or molecule in VASP, in several spin states (r²SCAN) (1 atoms): 28 s on 16 vCPUs (AMD EPYC).", "a leg of a r²SCAN trajectory in VASP, 6 runs (141 atoms): 4,881 to 33,183 s each on 32 vCPUs (AMD EPYC, Intel Xeon).", "r²SCAN relaxation in VASP, after an impact (141 atoms): 5,837 s on 32 vCPUs (AMD EPYC).", "single points in VASP (r²SCAN, r²SCAN+rVV10, PBEsol, RPBE), 3 runs (140 to 141 atoms): 2,324 to 3,000 s each on 32 vCPUs (AMD EPYC, Intel Xeon).", "single points of a free atom or molecule in VASP, in several spin states (r²SCAN, r²SCAN+rVV10, PBEsol, RPBE) (1 atoms): 68 s on 16 vCPUs (AMD EPYC).", "single point in VASP (r²SCAN), 2 runs (140 to 141 atoms): 4,396 to 4,833 s each on 32 vCPUs (AMD EPYC).", "r²SCAN single point in VASP, with Bader's charges by critic2 (140 atoms): 2,023 s on 32 vCPUs (AMD EPYC)."]}